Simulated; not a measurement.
{"formula": "Y4Ru3Au", "space_group": "P4/mmm", "property": "orbital make-up of the electronic states", "method": {"name": "r²SCAN, with Löwdin's projections of the states", "program": "our DFT code", "known_error": "In our tests on 61 crystals, our DFT code and VASP agreed within 0.05 eV on a centre and 1 point on a share nine times in ten, but another choice of orbitals often changes a share by 10 to 60% of itself, and typically moves a centre by 0.1 eV, or by 0.3 for an early metal's d and 0.7 for a metal's p."}, "notes": ["Our DFT code projects the states on free atoms' orbitals, made orthogonal by Löwdin's method, and our own script averages over energy, so counts and shares are approximate.", "A shell's centre is the mean energy of the middle 80% of its filled states, over all its element's atoms, and its marks are the means around their 10% and 90% points. Its count includes its share of the bonds, so a formally empty shell has one too.", "Energies are from the Fermi level, and states are counted down to −12 eV, or −17 for Y 4d. A shell may have gaps between its marks, so its centre is a mean and needn't be a level. Weight in a distant band can pull a mark far out, and the centre too.", "Densities of states are of both spins, and are converged to about 5%, except beside narrow peaks and in dips. Those at the Fermi level are averaged over about 0.1 eV, so beside a steep edge they take in its tail.", "The rest of the states lies in shells that aren't named, such as most elements' outer s, or in no orbital, as between the atoms. Most metals' empty p shells aren't projected on, so their neighbours' counts and shares take in part of that weight.", "The d shell of Y is wide enough to take in part of the neighbours' states, so its weight in the filled states and at the Fermi level can be too high.", "These states are calculated without spin–orbit coupling, which would split Au 5d."], "values": {"filled_shells": {"Y 4d": {"electrons_per_atom": 2.1, "centre_eV": -1.97, "lower_mark_eV": -4.1, "upper_mark_eV": -0.6}, "Ru 4d": {"electrons_per_atom": 7.5, "centre_eV": -1.61, "lower_mark_eV": -2.7, "upper_mark_eV": -0.7}, "Au 5d": {"electrons_per_atom": 9.6, "centre_eV": -5.18, "lower_mark_eV": -5.7, "upper_mark_eV": -4.2}}, "states_at_the_fermi_level_per_eV_per_atom": 0.42, "mean_states_per_eV_per_atom_in_ranges_from_the_fermi_level": {"−1.5 to 0 eV": 1.2, "−0.3 to 0 eV": 0.43, "0 to 0.3 eV": 0.51, "0 to 1.5 eV": 0.5}, "shares_at_the_fermi_level_percent": {"Y 4d": 41, "Ru 4d": 32, "Au 5d": 2, "the rest": 26}, "states_at_the_fermi_level_per_eV_per_atom_of_its_element": {"Y 4d": 0.34, "Ru 4d": 0.35, "Au 5d": 0.058}}, "structure": {"cell": {"a": 3.438, "c": 13.788}, "sites": [["Y", "2g", 0, 0, 0.1209], ["Y", "2g", 0, 0, 0.3621], ["Ru", "1c", 0.5, 0.5, 0], ["Ru", "2h", 0.5, 0.5, 0.248], ["Au", "1d", 0.5, 0.5, 0.5]], "relaxed_in": "r²SCAN", "starting_structure": "a guess, made by putting other elements into another crystal's structure, and relaxing or resizing it with learned potentials"}, "ground_state": {"method": "r²SCAN", "program": "our DFT code", "energy_above_hull_meV_per_atom": 5, "magnetic_order": "none"}, "notes_on_the_results": {"notes": ["Within 1.5 eV of the Fermi level the density of states, per eV and atom and averaged over about 0.1 eV, is highest (1.99) at the lower end of that range. Within 1.5 eV of the Fermi level it is lowest (0.38) at +0.85 eV."]}, "run_times": {"this_property": ["Our DFT code, r²SCAN single point with density of states (8 atoms, 300 k-points, 1,805-point k-mesh for the density of states): 14 s on 16 vCPUs (AMD EPYC)."]}}